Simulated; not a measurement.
{"subject": "Segregation of Ti to the Σ9 (221)[1-10] symmetric tilt boundary of Cu (fcc)", "series": ["Guests at the Σ9 (221)[1-10] symmetric tilt boundary of Cu (fcc), in which the guest changes", "Ti at the grain boundaries of Cu (fcc), in which the boundary changes", "Ti at the Σ9 (221)[1-10] symmetric tilt boundary of fcc metals, in which the host changes"], "method": "Plane-wave PAW r²SCAN, at a cutoff of 450 eV, with no spin–orbit coupling, zero-point energy or entropy. The periodic cell has 160 sites and one guest for every 0.77 nm² of the boundary, 9.1 Å from its images. Its size is fixed, and its second boundary, whose atoms are held, is 12.2 Å away. The learned potential PET-MAD proposed forms at the boundary from 21 starts. r²SCAN relaxed 6 of those forms, mostly the likeliest to be lowest. The perfect crystal, in a cell of 108 sites, was searched likewise. The starts had the guest both on sites and in holes, and an atom that it replaces goes to the perfect crystal. A guest beside a vacancy wasn't tried, and a large one may lie lower there. Relaxations ran to 0.015 eV/Å, looser than the program's default, on 5 k-points with a Gaussian smearing of 0.25 eV. Each energy is a single point on 31 k-points, at a smearing of 0.15 eV, with a search for lower electronic states, extrapolated to no smearing. In those the program solves a few k-points and interpolates to the rest, which isn't its default, and the search's trials take a coarser mesh. The other cells' meshes are about as dense. The other methods are such single points on r²SCAN's lowest structures, scaled to their own volume of Cu: PBEsol (360 eV, lengths × 0.9964) and RPBE (360 eV, lengths × 1.0269). Neighbours are an element's atoms up to 1.25 times as far as its nearest. A segregation energy is a form's energy less that of the guest's lowest form in the perfect crystal, so a negative one means that the boundary binds it. Whether the guest would dissolve or precipitate isn't tested.", "known_errors": "In our tests on 14 cases in metals, twice the area moved the lowest segregation energy by 0.04 eV on average (6% of the mean size, and at most 0.20 eV), and the change in the work of separation by 0.05 eV on average (5% of the mean size, and at most 0.39 eV). Harder searches on other potentials found a form over 0.05 eV lower, in the bulk or at the boundary, in none of 40 random cases, and on the faces in 1 of 40.", "lab_check": "This sort missed its lab check, of segregation energies in metals. Differences between guests' enthalpies in one metal were off by 0.43 eV, or 139% of their measured size. The median of three of our higher-energy boundaries stood for a polycrystal. Ours is the lowest site's energy at 0 K, while a measurement is made hot, and averages over many sites.", "clean_boundary": {"method": "r²SCAN", "crystal": "fcc", "sigma": 9, "disorientation_deg": 38.94, "energy_J_m2": 0.876, "excess_volume_A": 0.25, "work_of_separation_J_m2": 2.66, "roomiest_hole_radius_A": 1.96, "roomiest_hole_radius_in_the_bulk_A": 1.79, "repeat_in_coincidence_cells": 1, "found_by": "A search of 1,177 trials on interatomic potentials, ranked by the learned PET-MAD, varied the grains' slide, the boundary's number of atoms and its repeat, at the crystal's composition. r²SCAN relaxed the lowest candidates, and this is the lowest of those that ended soundly, or the simplest that ties with it."}, "in_the_perfect_crystal": [{"form": "in place of Cu", "r²SCAN": {"site_without_the_guest": {"neighbours": "12 Cu at a mean 2.53 Å", "Voronoi_volume_A3": 11.4}, "guest_to_neighbours_A": {"Cu": [2.57, 2.57, 2.57, 2.57, 2.57, 2.57, 2.57, 2.57, 2.57, 2.57, 2.57, 2.57]}, "guest_Voronoi_volume_A3": 12.0, "largest_move_of_the_host_A": 0.04, "guest_Bader_charge_e": 1.39, "guest_Hirshfeld_moment_muB": 0.0}, "PBEsol": {"guest_Hirshfeld_moment_muB": 0.0}, "RPBE": {"guest_Hirshfeld_moment_muB": 0.0}}], "at_the_boundary": [{"form": "in place of Cu, 1.1 Å from the plane (the roomiest site)", "such_places_per_nm2": 10.43, "r²SCAN": {"site_without_the_guest": {"neighbours": "10 Cu at a mean 2.50 Å", "Voronoi_volume_A3": 12.4}, "guest_off_that_site_A": 0.34, "guest_to_neighbours_A": {"Cu": [2.41, 2.51, 2.51, 2.59, 2.59, 2.69, 2.69, 2.73, 2.74, 2.76, 2.79]}, "guest_Voronoi_volume_A3": 13.5, "largest_move_of_the_host_A": 0.25, "guest_Bader_charge_e": 1.42, "guest_Hirshfeld_moment_muB": 0.0, "segregation_energy_eV": -0.23}, "PBEsol": {"guest_Hirshfeld_moment_muB": 0.0}, "RPBE": {"guest_Hirshfeld_moment_muB": 0.0}}, {"form": "in place of Cu, 3.4 Å from the plane", "such_places_per_nm2": 10.43, "r²SCAN": {"site_without_the_guest": {"neighbours": "12 Cu at a mean 2.54 Å", "Voronoi_volume_A3": 11.5}, "guest_to_neighbours_A": {"Cu": [2.55, 2.56, 2.56, 2.57, 2.57, 2.57, 2.57, 2.59, 2.59, 2.61, 2.62, 2.62]}, "guest_Voronoi_volume_A3": 12.2, "largest_move_of_the_host_A": 0.11, "guest_Bader_charge_e": 1.39, "guest_Hirshfeld_moment_muB": 0.0, "segregation_energy_eV": -0.13}}, {"form": "in place of Cu, 1.6 Å from the plane", "such_places_per_nm2": 10.43, "r²SCAN": {"site_without_the_guest": {"neighbours": "12 Cu at a mean 2.58 Å", "Voronoi_volume_A3": 12.1}, "guest_to_neighbours_A": {"Cu": [2.52, 2.52, 2.54, 2.54, 2.56, 2.56, 2.66, 2.66, 2.67, 2.68, 2.68, 2.91]}, "guest_Voronoi_volume_A3": 13.0, "largest_move_of_the_host_A": 0.14, "guest_Bader_charge_e": 1.39, "guest_Hirshfeld_moment_muB": 0.0, "segregation_energy_eV": -0.1}}, {"form": "in place of Cu, 2.2 Å from the plane", "such_places_per_nm2": 10.43, "r²SCAN": {"site_without_the_guest": {"neighbours": "11 Cu at a mean 2.52 Å", "Voronoi_volume_A3": 12.0}, "guest_to_neighbours_A": {"Cu": [2.51, 2.51, 2.52, 2.52, 2.55, 2.55, 2.61, 2.62, 2.62, 2.62, 2.68]}, "guest_Voronoi_volume_A3": 12.8, "largest_move_of_the_host_A": 0.16, "guest_Bader_charge_e": 1.38, "guest_Hirshfeld_moment_muB": 0.0, "segregation_energy_eV": -0.03}}, {"form": "in place of Cu, 2.9 Å from the plane (the tightest site)", "such_places_per_nm2": 10.43, "r²SCAN": {"site_without_the_guest": {"neighbours": "12 Cu at a mean 2.52 Å", "Voronoi_volume_A3": 11.3}, "guest_to_neighbours_A": {"Cu": [2.5, 2.56, 2.57, 2.57, 2.57, 2.57, 2.57, 2.57, 2.58, 2.59, 2.59, 2.59]}, "guest_Voronoi_volume_A3": 12.0, "largest_move_of_the_host_A": 0.11, "guest_Bader_charge_e": 1.38, "guest_Hirshfeld_moment_muB": 0.0, "segregation_energy_eV": 0.0}}, {"form": "in place of Cu, 0.5 Å from the plane", "such_places_per_nm2": 10.43, "r²SCAN": {"site_without_the_guest": {"neighbours": "10 Cu at a mean 2.47 Å", "Voronoi_volume_A3": 11.7}, "guest_to_neighbours_A": {"Cu": [2.42, 2.5, 2.5, 2.55, 2.56, 2.57, 2.58, 2.58, 2.59, 2.6]}, "guest_Voronoi_volume_A3": 12.9, "largest_move_of_the_host_A": 0.2, "guest_Bader_charge_e": 1.35, "guest_Hirshfeld_moment_muB": 0.0, "segregation_energy_eV": 0.23}}], "lowest_form": {"segregation_energy_eV": {"r²SCAN": -0.23, "PBEsol": -0.24, "RPBE": -0.16}, "agreement": "The methods agree on the sign. In r²SCAN, PBEsol and RPBE the boundary binds the guest. They span 0.08 eV, or 33% of the largest."}, "cohesion": {"method": "The cell is parted at the weakest cut that was found for the clean boundary (others may be as weak) by 13 Å of vacuum, with a dipole correction, and relaxed. The change in the work of separation is the guest's energy on the faces less that in its lowest form at the boundary (Rice and Wang's measure), so a positive one strengthens it and a negative one embrittles it. This is ideal brittle parting, with no plasticity, and it matters only as far as the guest gathers there. r²SCAN relaxed 4 of the potential's forms on the faces.", "lab_check": "This sort passed its lab check, of the sign of a guest's effect on cohesion in metals. Most of those measurements are loose, and the size of the change is unchecked.", "with_the_guest_in_its_lowest_form_on_or_just_under_either_face": {"form": "in place of Cu, 2.1 Å beneath the outermost plane of a face", "r²SCAN": {"site_without_the_guest": {"neighbours": "12 Cu at a mean 2.52 Å", "Voronoi_volume_A3": 11.4}, "guest_to_neighbours_A": {"Cu": [2.43, 2.54, 2.54, 2.57, 2.57, 2.59, 2.59, 2.59, 2.59, 2.62, 2.62, 2.64]}, "guest_Voronoi_volume_A3": 12.0, "largest_move_of_the_host_A": 0.16, "guest_Bader_charge_e": 1.39, "guest_Hirshfeld_moment_muB": 0.0, "change_in_work_function_eV": -0.1, "segregation_energy_eV": -0.27}, "PBEsol": {"guest_Hirshfeld_moment_muB": 0.0}, "RPBE": {"guest_Hirshfeld_moment_muB": 0.0}, "change_in_work_of_separation_eV_per_guest": {"r²SCAN": -0.04, "PBEsol": -0.02, "RPBE": -0.08}, "at_this_coverage": {"r²SCAN": {"J_m2": -0.01, "percent_of_the_clean_work": -0.3}}, "agreement": "In RPBE it lowers the work of separation of the boundary. In r²SCAN and PBEsol the value is within 0.05 eV of zero. They span 0.06 eV, or 75% of the largest."}, "with_the_guest_left_where_that_cut_finds_it": {"form": "in place of Cu, 0.3 Å beneath the outermost plane of a face, though open to the vacuum", "r²SCAN": {"site_without_the_guest": {"neighbours": "9 Cu at a mean 2.51 Å"}, "guest_to_neighbours_A": {"Cu": [2.55, 2.55, 2.57, 2.57, 2.58, 2.58, 2.64, 2.65, 2.65]}, "largest_move_of_the_host_A": 0.1, "guest_Bader_charge_e": 1.29, "guest_Hirshfeld_moment_muB": 0.85, "change_in_work_function_eV": -0.06, "segregation_energy_eV": 0.28}, "PBEsol": {"guest_Hirshfeld_moment_muB": 0.0}, "RPBE": {"guest_Hirshfeld_moment_muB": 0.65}, "change_in_work_of_separation_eV_per_guest": {"r²SCAN": 0.51, "PBEsol": 0.54, "RPBE": 0.58}, "at_this_coverage": {"r²SCAN": {"J_m2": 0.11, "percent_of_the_clean_work": 4.0}}, "agreement": "The methods agree on the sign. In r²SCAN, PBEsol and RPBE it raises the work of this parting, which isn't the easiest. They span 0.07 eV, or 12% of the largest."}}, "structure": {"about": "The lowest form at the boundary, relaxed in r²SCAN, in Å, from the guest outwards. The boundary is normal to z.", "cell": [[5.057, 7.585, 0.0], [-5.057, 7.585, 0.0], [0.0, 0.0, 24.346]], "atoms": "Ti 0.00 0.00 0.00; Cu 0.00 -2.04 1.28; Cu 1.32 2.13 0.16; Cu -1.32 2.13 0.16; Cu -2.57 -0.02 -0.33; Cu 2.57 -0.02 -0.33; Cu -1.27 -2.20 -0.86; Cu 1.27 -2.20 -0.87; Cu 1.26 1.19 -2.11; Cu -1.27 1.19 -2.11; Cu 0.00 1.60 2.25; Cu 0.00 -0.91 -2.63; Cu 1.23 -0.52 2.87; Cu -1.23 -0.52 2.87; Cu 2.50 -1.82 1.23; Cu -2.50 -1.82 1.23; Cu 0.00 3.33 -1.53; Cu -2.51 1.51 2.25; Cu 2.51 1.52 2.25; Cu 2.53 -0.92 -2.67; Cu -2.53 -0.92 -2.67; Cu 1.25 3.77 1.82; Cu -1.25 3.77 1.82; Cu 2.54 3.33 -1.56; Cu -2.54 3.33 -1.56; Cu 0.00 -2.65 3.61; Cu 0.00 -4.24 -1.54; Cu -1.32 -3.93 1.83; Cu 3.80 1.21 -2.17; Cu 1.32 -3.93 1.84; Cu -3.80 1.21 -2.17; Cu -0.01 2.46 -3.91; Cu 1.25 -3.00 -3.30; Cu -1.27 -3.00 -3.30; Cu 1.25 0.35 -4.47; Cu -1.27 0.34 -4.47; Cu -0.01 0.74 4.68; Cu 3.78 -0.51 2.93; Cu -3.78 -0.51 2.93; Cu 2.51 -2.60 3.59; Cu -2.52 -2.60 3.59; Cu 1.26 2.84 4.12; Cu -1.27 2.84 4.12; Cu 2.52 2.47 -3.92; Cu -2.54 2.47 -3.92; Cu -0.01 -1.76 -5.07; Cu 2.51 0.73 4.69; Cu -2.52 0.73 4.69; Cu -1.26 5.36 -0.85; Cu 1.26 5.36 -0.85; Cu 1.25 -1.34 5.33; Cu -1.27 -1.34 5.33; Cu 1.24 -5.56 0.14; Cu -1.24 -5.56 0.14; Cu 1.26 4.57 -3.30; Cu -1.27 4.57 -3.30; Cu 3.78 0.34 -4.49; Cu -3.80 0.34 -4.49; Cu 2.52 -1.76 -5.07; Cu 0.00 5.80 1.25; Cu -2.54 -1.76 -5.07; Cu -0.01 4.99 3.60; Cu 1.26 -4.78 4.12; Cu -0.01 -5.11 -3.93; Cu -1.28 -4.78 4.12; Cu 0.00 -6.06 2.26; Cu -0.02 1.62 -6.27; Cu 3.78 -1.35 5.35; Cu -3.80 -1.35 5.35; Cu -0.01 -3.48 5.92; Cu 1.25 2.00 6.48; Cu -1.28 2.00 6.48; Cu 1.25 3.73 -5.69; Cu -1.28 3.73 -5.69; Cu 2.51 1.62 -6.27; Cu -2.54 1.62 -6.27; Cu 1.25 -0.50 -6.84; Cu -1.28 -0.50 -6.84; Cu 1.25 -3.85 -5.70; Cu -1.28 -3.85 -5.70; Cu -0.02 -0.08 7.11; Cu 0.00 6.65 -2.68; Cu -0.01 4.11 5.91; Cu 2.51 -3.47 5.92; Cu -2.54 -3.47 5.92; Cu 2.51 -0.08 7.12; Cu 0.00 7.54 -0.35; Cu -2.54 -0.08 7.12; Cu -0.01 5.82 -5.07; Cu 3.78 -0.51 -6.85; Cu -3.81 -0.51 -6.85; Cu -0.02 -2.60 -7.48; Cu 1.25 -2.19 7.70; Cu -1.28 -2.19 7.70; Cu 2.51 -2.60 -7.48; Cu -2.55 -2.60 -7.48; Cu -0.01 -6.86 4.70; Cu -0.02 0.76 -8.60; Cu -0.01 -5.96 -6.28; Cu 1.25 -5.59 6.49; Cu -1.28 -5.59 6.49; Cu 1.24 2.89 -8.08; Cu -1.28 2.89 -8.08; Cu -0.02 3.27 8.26; Cu -0.02 4.99 -7.48; Cu 2.51 0.76 -8.60; Cu -2.55 0.76 -8.60; Cu 1.24 1.18 8.90; Cu -1.28 1.18 8.90; Cu 2.51 3.27 8.27; Cu -2.55 3.26 8.27; Cu -0.02 -4.32 8.27; Cu 1.24 -4.69 -8.08; Cu 1.24 -1.36 -9.24; Cu -1.29 -4.69 -8.08; Cu -1.29 -1.36 -9.24; Cu 1.25 5.39 7.70; Cu -1.28 5.39 7.70; Cu -0.02 -0.91 9.50; Cu 3.77 1.18 8.90; Cu -3.81 1.18 8.90; Cu 2.51 -0.91 9.50; Cu -2.55 -0.91 9.50; Cu 3.77 -1.36 -9.25; Cu -3.82 -1.36 -9.25; Cu -0.01 7.50 7.12; Cu -0.03 -3.42 -9.90; Cu 1.24 -3.05 10.03; Cu -1.29 -3.04 10.03; Cu 1.24 2.00 -10.41; Cu -1.29 2.00 -10.41; Cu -0.03 4.17 -9.90; Cu 2.50 -3.42 -9.90; Cu -2.56 -3.42 -9.90; Cu -0.03 -0.05 -10.92; Cu -0.03 2.43 10.67; Cu -0.02 -6.83 -8.61; Cu 1.24 4.54 10.03; Cu -1.29 4.54 10.03; Cu 2.50 -0.05 -10.92; Cu -2.56 -0.05 -10.92; Cu 2.50 2.42 10.67; Cu -2.55 2.43 10.67; Cu 1.24 0.38 11.33; Cu -1.29 0.38 11.33; Cu -0.02 6.67 9.50; Cu -0.02 -5.16 10.67; Cu 1.24 -5.59 -10.41; Cu -1.29 -5.59 -10.41; Cu 3.76 0.38 11.33; Cu -3.82 0.38 11.33; Cu -0.03 -1.80 11.84; Cu 2.50 -1.80 11.84; Cu -2.56 -1.80 11.84; Cu 1.24 3.74 -12.01; Cu -1.29 3.74 -12.01; Cu 1.24 -3.84 -12.01; Cu -1.29 -3.84 -12.01; Cu -0.03 5.79 11.84; Cu -0.03 7.53 -10.92"}, "run_times": ["relaxations with the learned potential PET-MAD, which propose the guest's sites, 3 runs (108 to 160 atoms): 96 to 436 s each on 16 vCPUs (AMD EPYC).", "r²SCAN relaxation, 5 runs (108 to 160 atoms): 95 to 452 s each on 8 vCPUs (AMD EPYC).", "r²SCAN single point, with a search for lower electronic states, in the DFT code, 2 runs (108 atoms): 354 to 633 s each on 16 vCPUs (AMD EPYC).", "PBEsol stresses of the perfect crystal, for its lattice, in the DFT code (1 atoms): 4 s on 16 vCPUs (AMD EPYC).", "PBEsol single point, with a search for lower electronic states, in the DFT code, 2 runs (108 atoms): 319 to 601 s each on 8 vCPUs (AMD EPYC).", "RPBE stresses of the perfect crystal, for its lattice, in the DFT code (1 atoms): 5 s on 16 vCPUs (AMD EPYC).", "RPBE single point, with a search for lower electronic states, in the DFT code, 2 runs (108 atoms): 466 to 1,300 s each on 8 vCPUs (AMD EPYC).", "r²SCAN relaxation, 10 runs (160 atoms): 14 to 24 s each on one H200.", "r²SCAN relaxation, 3 runs (160 atoms): 14 to 29 s each on one H100.", "r²SCAN single point, with a search for lower electronic states, in the DFT code, 7 runs (160 atoms): 38 to 70 s each on one H200.", "r²SCAN single point, with a search for lower electronic states, in the DFT code, 3 runs (160 atoms): 40 to 45 s each on one H100.", "PBEsol single point, with a search for lower electronic states, in the DFT code, 4 runs (160 atoms): 25 to 33 s each on one H200.", "RPBE single point, with a search for lower electronic states, in the DFT code, 2 runs (160 atoms): 36 to 41 s each on one H100.", "RPBE single point, with a search for lower electronic states, in the DFT code, 3 runs (160 atoms): 28 to 42 s each on one H200.", "PBEsol single point, with a search for lower electronic states, in the DFT code (160 atoms): 42 s on one H100."]}